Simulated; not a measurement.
{"formula": "FrK2Cu3As2", "space_group": "R-3m", "property": "orbital make-up of the electronic states", "method": {"name": "r²SCAN+rVV10, with Löwdin's projections of the states", "program": "our DFT code", "known_error": "In our tests on 61 crystals, our DFT code and VASP agreed within 0.05 eV on a centre and 1 point on a share nine times in ten, but another choice of orbitals often changes a share by 10 to 60% of itself, and typically moves a centre by 0.1 eV, or by 0.3 for an early metal's d and 0.7 for a metal's p."}, "notes": ["Our DFT code projects the states on free atoms' orbitals, made orthogonal by Löwdin's method, and our own script averages over energy, so counts and shares are approximate.", "A shell's centre is the mean energy of the middle 80% of its filled states, over all its element's atoms, and its marks are the means around their 10% and 90% points. Its count includes its share of the bonds, so a formally empty shell has one too.", "Energies are from the valence-band top, and states are counted down to −12 eV, or −17 for K 3p, As 4s and As 4p. A shell may have gaps between its marks, so its centre is a mean and needn't be a level. Weight in a distant band can pull a mark far out, and the centre too.", "The shares of the highest filled and the lowest empty state are means over any states that are degenerate with them. Those within 0.3 eV can differ, since a flatter band nearby can outweigh that state.", "The values leave out spin–orbit coupling.", "The remaining notes are on the crystal's structure and ground state.", "Nearly all the compounds of Fr from which the hull is built are copies of like elements' compounds, so a missing competing phase is likelier than usual.", "The gap in r²SCAN+rVV10 is typically 20 to 30% too narrow, by our tests."], "caution": "Some of these results are doubtful; see the notes after them.", "values": {"filled_shells": {"K 3p": {"electrons_per_atom": 6.0, "centre_eV": -14.55, "lower_mark_eV": -14.7, "upper_mark_eV": -14.5}, "Cu 3d": {"electrons_per_atom": 9.8, "centre_eV": -1.96, "lower_mark_eV": -3.0, "upper_mark_eV": -1.1}, "As 4s": {"electrons_per_atom": 1.7, "centre_eV": -10.21, "lower_mark_eV": -10.7, "upper_mark_eV": -6.2}, "As 4p": {"electrons_per_atom": 4.5, "centre_eV": -1.93, "lower_mark_eV": -3.7, "upper_mark_eV": -0.3}}, "shares_within_0.3_eV_of_the_valence_band_top_percent": {"As 4p": 50, "Cu 3d": 38, "the rest": 12}, "shares_within_0.3_eV_of_the_conduction_band_bottom_percent": {"As 4p": 7, "Cu 3d": 2, "the rest": 90}, "shares_of_the_highest_filled_state_percent": {"Cu 3d": 50, "As 4p": 32, "the rest": 19}, "shares_of_the_lowest_empty_state_percent": {"As 4p": 10, "As 4s": 1, "the rest": 89}}, "structure": {"cell": {"a": 5.839, "c": 20.944}, "sites": [["Fr", "3a", 0, 0, 0], ["K", "6c", 0, 0, 0.4122], ["Cu", "9d", 0.5, 0, 0.5], ["As", "6c", 0, 0, 0.2435]], "relaxed_in": "r²SCAN+rVV10", "starting_structure": "a guess, made by putting other elements into another crystal's structure, with its cell estimated from like compounds, by learned potentials and a fit to DFT's volumes"}, "ground_state": {"method": "r²SCAN+rVV10", "program": "our DFT code", "energy_above_hull_meV_per_atom": 0, "magnetic_order": "none"}, "notes_on_the_results": {"notes": ["The highest energy at which K 3p holds most of the states is −14.45 eV, and the next band begins 3.55 eV above that.", "The rest of the states lies in shells that aren't named, such as most elements' outer s, or in no orbital, as between the atoms. At the conduction-band bottom it is so large that the named shells are a poor description. Most metals' empty p shells aren't projected on, so their neighbours' counts and shares take in part of that weight."]}, "run_times": {"this_property": ["Our DFT code, r²SCAN+rVV10 single point with density of states (8 atoms, 5×5×5 k-mesh, 11×11×11 k-mesh for the density of states): 13 s on 16 vCPUs (AMD EPYC)."]}}